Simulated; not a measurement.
{"reaction": "WH3(O)Cl + SiH4 → WH4(O) + SiH3Cl", "what": "Exchange of ligands in the gas: Cl on W changes places with H on the Si of SiH4.", "about": "One reaction of two uncharged molecules in the gas. The first is a precursor for atomic layer or chemical vapour deposition, a fragment of one or the product of its earlier exchanges, and the other a co-reactant, etchant, by-product or radical that it may meet. Such reactions run where doses overlap, and are only analogues of those on a surface. The reaction was listed by rule, so the same pair may react faster in another way, and its molecules may never have been made. Each is taken as a monomer, though some, such as BH3 and many of Al's, dimerise. Formulas show which atoms are joined, and no multiple bonds.", "method": {"program": "PySCF 2.15.1, in Gaussian basis sets with density fitting. Elements beyond Kr have scalar-relativistic core potentials, and lighter ones no relativity.", "search": "The learned potential OrbMol-v2 searched each molecule's shapes, conformers and spins. It sought the path from random guesses with the bonds half made, and by drawing the free molecules together, and followed each saddle down on both sides. Isomers of one complex are taken to interconvert freely.", "structures": "The lowest few forms of each molecule and the lowest path's saddles were relaxed in ωB97X-D3(BJ), in def2-TZVP with def2-SVP on C and H. So were that path's intermediates, and the reactants' complex and the deepest one where the potential binds them by over 34 kJ/mol, in one whole spin. That functional also gave the harmonic vibrations (by finite differences), the dipoles, the Mayer bond orders and the Hirshfeld charges, whose free atoms are spherical, spin-restricted Hartree–Fock ones. A structure that is marked as repeated is ωB97X-V's instead, as are its vibrations.", "energies": "Single points on those structures in def2-TZVPD, with no counterpoise correction. ωB97M-V is the main method, and each molecule has the spin that is lowest in it. Open shells are unrestricted, and so is a singlet saddle, pair's complex or molecule with a partly filled d shell, where ωB97X-D3(BJ) finds that lower. Those states were tested for stability only in that functional, from which the others start. The d⁰ molecules of Cr, Ru and Os were tested too, unless a doubt says otherwise, but are taken as open shells only where all four functionals prefer that by 8 kJ/mol or more, since exact exchange favours it. Other singlet molecules are restricted and untested. r²SCAN has no exact exchange, and usually puts barriers too low. Spin–orbit coupling is left out, but for the levels of free O, OH and halogen atoms, which are from separate first-order PBE0 runs in our DFT code.", "CCSD(T)": "On restricted Hartree–Fock orbitals with a frozen core, in def2-TZVPP, plus MP2's change on going to def2-QZVPP. It isn't extrapolated to a complete basis. Transition metals' outer s and p shells, and the d shells of Ga to Br and In to I, are correlated in these valence bases with no counterpoise correction, which overbinds their saddles and complexes (by up to 26 kJ/mol, or 39%, in a few tests in MP2).", "thermal_terms": "Ideal gases at 1 bar, of rigid rotors with unscaled harmonic vibrations, each in one conformer. The entropy of modes under about 100 cm⁻¹ is damped by Grimme's formula. All the methods share these terms.", "rates": "Transition-state theory from the free reactants over each saddle, with Eckart's tunnelling. That is in series with their meeting, as hard spheres 5 Å across, and with the products' parting, by detailed balance with such a meeting (or for a single product, with its falling apart at kT/h). They're forward rates, in the limit of high pressure, with any complex in a steady state. An error of 10 kJ/mol changes one eightfold at 300 °C. The shared entropies' error can be tenfold too, and isn't in the spread."}, "known_errors": ["Against measurements on small molecules, ωB97M-V missed three of our five marks. Its reaction enthalpies are off by 7 kJ/mol on average (8%) in 27 cases with no transition metal, which passed, and by 20 (24%) in 14 with one, which missed. Its 16 rates of abstraction are off threefold on average, which passed. Its 12 other rates are off twentyfold, and their changes between like cases by 106%, which missed. The worst are its only two of transition metals: Ti(NMe2)4 with NH3 is ten million times too slow, for no known reason, and Fe(CO)4 with H2, which changes spin, 20,000 times too fast. Its 20 activation energies are off by 7 kJ/mol (42%), which missed. In that order CCSD(T), which lacks that Ti case, is off by 6%, 16%, elevenfold, eightfold and 21%. Four more cases have no calculated rate. Nearly all the rates are of silanes and germanes, and none is of Mo, W, Ru, Rh or Ir, nor of an exchange between centres, a silylation, an addition to an oxo or a transfer of O.", "In 47 random cases with a rate, most of them small, a separate search from other random starts gave one over ten times higher in 1 (2%), by 300,000 times, and over ten times lower in 2.", "DFT refines only the potential's lowest saddle for a stage, unless that fails. "], "molecules": {"WH3(O)Cl": {"spin": "singlet", "reacting_bonds": ["W–Cl 2.27 Å, order 1.09"], "charges_e": ["W +0.56"], "dipole_D": 1.35, "symmetry_number": 1}, "SiH4": {"spin": "singlet", "reacting_bonds": ["Si–H 1.48 Å, order 0.96"], "charges_e": ["Si +0.29"], "dipole_D": 0.0, "symmetry_number": 12}, "WH4(O)": {"spin": "singlet", "reacting_bonds": ["W–H 1.78 Å, order 0.95"], "charges_e": ["W +0.59"], "dipole_D": 1.81, "symmetry_number": 1}, "SiH3Cl": {"spin": "singlet", "reacting_bonds": ["Si–Cl 2.05 Å, order 1.13"], "charges_e": ["Si +0.34"], "dipole_D": 1.34, "symmetry_number": 3}}, "reaction_enthalpy_at_298_K_kJ_mol": {"ωB97M-V": 104.9, "PW6B95-D3(BJ)": 110.6, "PBE0-D3(BJ)": 109.5, "r²SCAN-D4": 114.8, "CCSD(T)": 113.1, "range": "9.9 kJ/mol, 9% of their mean size", "signs": "agree"}, "of_which_zero_point_kJ_mol": -1.8, "reaction_entropy_at_298_K_J_mol_K": 17.3, "ωB97M-V_reaction_free_energy_at_1_bar_kJ_mol": {"100 °C": 98.5, "200 °C": 96.7, "300 °C": 95.0, "400 °C": 93.2}, "paths": [{"whole_spin": "singlet", "tries": 192, "path": "The lowest found. A lower one may exist.", "stages": [{"saddle_between": "the reactants' complex and the products' complex, by descents in DFT", "imaginary_mode_cm-1": "300i", "enthalpy_over_the_free_reactants_at_298_K_kJ_mol": {"ωB97M-V": 69.9, "PW6B95-D3(BJ)": 64.7, "PBE0-D3(BJ)": 58.3, "r²SCAN-D4": 65.3, "CCSD(T)": 72.6, "range": "14.3 kJ/mol, 22% of their mean size", "signs": "agree"}, "of_which_zero_point_kJ_mol": 9.0, "entropy_at_298_K_J_mol_K": -149.6, "parting": ["W–Cl 2.46 Å, order 0.55", "Si–H 1.71 Å, order 0.43"], "forming": ["W–H 1.80 Å, order 0.49", "Si–Cl 2.34 Å, order 0.65"], "other_bonds_between_the_two": ["W–Si 3.03 Å, order 0.21"], "charge_on_the_first_reactants_atoms_e": -0.05, "structure_Å": "W 0.00 0.00 0.00; Cl 1.81 1.16 1.18; H -0.04 -1.34 -1.05; H -0.45 -0.17 1.64; H -1.00 -1.29 0.39; O -1.08 1.08 -0.68; Si 2.67 1.03 -0.99; H 1.84 1.99 -1.73; H 3.86 1.72 -0.42; H 1.50 -0.21 -0.98; H 3.29 0.01 -1.89"}]}], "rates": {"°C": [100, 200, 300, 400], "log10_rate_constant_cm3_per_molecule_and_s": {"ωB97M-V": [-24.1, -21.8, -20.3, -19.3], "PW6B95-D3(BJ)": [-24.1, -21.4, -19.9, -18.9], "PBE0-D3(BJ)": [-23.9, -20.9, -19.3, -18.4], "r²SCAN-D4": [-24.7, -21.6, -20.0, -18.9], "CCSD(T)": [-24.7, -22.1, -20.6, -19.5], "range": [0.8, 1.2, 1.3, 1.1]}, "ωB97M-V_log10_chance_per_collision": [-14.7, -12.5, -11.0, -10.0], "ωB97M-V_limited_at_300_°C_by": "a saddle", "ωB97M-V_tunnelling_factor_at_the_highest_saddle": [1.0, 1.0, 1.0, 1.0]}, "run_times": ["search over shapes, conformers and spins, with the learned potential OrbMol-v2, 4 runs (5 to 6 atoms): 12 to 17 s each on 4 vCPUs (AMD EPYC, Intel Xeon).", "ωB97X-D3(BJ) relaxations and vibrations, and single points in four functionals, in PySCF, 4 runs (5 to 6 atoms): 24 to 121 s each on 4 vCPUs (AMD EPYC).", "search for forms with the ligands in other places, with the learned potential OrbMol-v2, 2 runs (6 atoms): 27 to 30 s each on 4 vCPUs (AMD EPYC, Intel Xeon).", "ωB97X-D3(BJ) relaxations and vibrations, and single points in four functionals, in PySCF, 2 runs (6 atoms): 46 to 85 s each on 8 vCPUs (AMD EPYC).", "search for a reaction's path, with the learned potential OrbMol-v2, 2 runs (11 atoms): 266 to 376 s each on 16 vCPUs (AMD EPYC).", "ωB97X-D3(BJ) saddle search and vibrations, and single points in four functionals, in PySCF (11 atoms): 1,256 s on 8 vCPUs (Intel Xeon).", "ωB97X-D3(BJ) relaxation of a complex, its vibrations, and single points in four functionals, in PySCF (11 atoms): 646 s on 8 vCPUs (Intel Xeon).", "ωB97X-V relaxation of a complex, its vibrations, and single points in four functionals, in PySCF (11 atoms): 681 s on 16 vCPUs (AMD EPYC).", "CCSD(T) in a triple-zeta basis, and MP2 in that and a quadruple-zeta one, in PySCF, 2 runs (6 to 11 atoms): 113 to 915 s each on 8 vCPUs (AMD EPYC).", "CCSD(T) in a triple-zeta basis, and MP2 in that and a quadruple-zeta one, in PySCF, 3 runs (5 to 6 atoms): 24 to 54 s each on 4 vCPUs (AMD EPYC)."]}